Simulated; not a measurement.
{"material": "amorphous Si₇₉Sc₂₁ oxide", "family": "silicate, aluminate and oxynitride glasses", "design": {"Al": 0, "Mg": 0, "Sr": 0, "La": 0, "Y": 0, "Sc": 21, "Ta": 0, "Ti": 0, "nitrogen": 0}, "nominal_atomic_percent": {"Si": 27.29, "Sc": 7.25, "O": 65.46}, "method": "One small cell of this glass, which a learned potential quenched from the melt. r²SCAN in the DFT code relaxed the atoms without spin, in a cell whose volume the potential had set, and HSE06 was run on the result. A gap lies between a cell's highest filled and lowest empty levels at Γ, so tail and defect states count. The formation energy is from the elements' crystals and O₂ and N₂ molecules, with no correction. The quench is many orders of magnitude faster than any real melt's, and the glass has no hydrogen or pores, so a deposited film may be denser or lighter. This composition may crystallise or unmix when it is really melted.", "check_against_measurements": "None of these values has been checked against measurements.", "atoms_in_the_cell": {"O": 53, "Sc": 6, "Si": 22}, "shows_crystalline_order": false, "formation_energy_ev_per_atom": -3.056, "r2scan_gap_ev": 4.679, "hse06_gap_ev": 6.088, "relaxation": {"converged": true, "steps": 7, "energy_change_ev": -0.08, "largest_force_left_ev_per_angstrom": 0.03}, "structure_from_the_learned_potential": {"cubic_cell_side_angstrom": 10.586, "positions_angstrom": {"O": [[8.006, 3.93, 6.796], [10.298, 0.271, 8.766], [2.872, 7.513, 2.631], [1.118, 1.787, 2.486], [3.589, 7.771, 7.193], [1.612, 4.133, 0.084], [9.564, 5.037, 0.289], [1.49, 2.502, 4.968], [0.136, 4.084, 3.309], [1.182, 7.009, 8.12], [3.812, 4.456, 9.039], [7.806, 6.646, 6.251], [0.731, 9.378, 2.957], [7.676, 9.855, 5.116], [8.301, 3.948, 2.141], [1.456, 9.41, 7.27], [10.126, 5.641, 6.425], [7.553, 1.243, 6.925], [2.727, 3.903, 3.093], [7.504, 6.36, 1.313], [8.113, 9.159, 7.521], [6.317, 2.667, 5.071], [1.621, 1.008, 10.434], [2.967, 9.866, 1.581], [3.821, 1.467, 3.175], [6.957, 4.1, 10.518], [4.015, 3.307, 0.812], [4.893, 5.613, 2.79], [5.185, 7.793, 1.265], [9.816, 0.131, 0.719], [4.554, 0.76, 0.052], [3.645, 1.053, 5.758], [3.458, 5.937, 0.583], [1.493, 1.437, 7.25], [6.832, 8.164, 3.244], [9.908, 0.091, 6.247], [9.029, 2.154, 3.876], [7.55, 8.916, 0.763], [0.113, 4.696, 8.654], [6.12, 2.352, 2.224], [7.395, 0.892, 0.002], [5.501, 10.348, 4.18], [8.186, 0.083, 2.531], [9.069, 6.905, 8.479], [8.54, 4.849, 4.458], [5.586, 8.038, 5.588], [4.879, 5.557, 6.817], [10.108, 2.556, 10.179], [2.847, 8.705, 9.456], [6.228, 7.46, 8.063], [3.217, 3.457, 6.726], [5.676, 3.116, 7.642], [3.016, 9.64, 4.187]], "Sc": [[7.065, 1.422, 3.649], [2.942, 1.397, 1.226], [4.172, 9.438, 0.053], [10.233, 0.44, 2.88], [4.659, 3.617, 2.916], [6.025, 2.31, 0.228]], "Si": [[0.066, 1.022, 10.15], [6.387, 8.986, 4.561], [8.023, 4.869, 0.838], [6.889, 2.736, 6.586], [5.062, 7.185, 6.909], [2.303, 9.047, 2.833], [4.414, 4.172, 7.557], [0.063, 4.088, 10.135], [4.061, 6.649, 1.914], [9.163, 3.737, 3.464], [8.157, 10.437, 0.911], [0.531, 0.138, 7.373], [3.95, 0.359, 4.32], [8.312, 10.429, 6.526], [3.206, 4.463, 10.547], [7.82, 7.555, 7.624], [2.48, 2.134, 6.183], [10.442, 6.117, 7.953], [2.274, 8.228, 8.043], [8.603, 5.233, 6.003], [6.825, 7.761, 1.665], [1.413, 3.098, 3.455]]}}, "structure_relaxed_by_dft": {"cubic_cell_side_angstrom": 10.586, "positions_angstrom": {"O": [[7.994, 3.925, 6.807], [10.303, 0.275, 8.768], [2.878, 7.514, 2.598], [1.117, 1.79, 2.481], [3.585, 7.756, 7.175], [1.62, 4.116, 0.095], [9.576, 5.035, 0.329], [1.498, 2.481, 4.953], [0.143, 4.083, 3.314], [1.182, 7.026, 8.123], [3.81, 4.423, 9.036], [7.779, 6.62, 6.285], [0.744, 9.384, 2.923], [7.678, 9.839, 5.129], [8.277, 3.958, 2.181], [1.467, 9.422, 7.26], [10.112, 5.64, 6.453], [7.554, 1.233, 6.918], [2.724, 3.927, 3.114], [7.517, 6.376, 1.322], [8.083, 9.153, 7.534], [6.326, 2.662, 5.065], [1.63, 1.003, 10.428], [2.996, 9.875, 1.58], [3.82, 1.49, 3.175], [6.974, 4.104, 10.545], [4.027, 3.313, 0.816], [4.89, 5.601, 2.754], [5.18, 7.788, 1.242], [9.804, 0.146, 0.708], [4.559, 0.754, 0.054], [3.638, 1.041, 5.752], [3.449, 5.943, 0.549], [1.491, 1.444, 7.253], [6.808, 8.181, 3.24], [9.902, 0.071, 6.272], [9.025, 2.152, 3.868], [7.512, 8.934, 0.746], [0.123, 4.72, 8.683], [6.123, 2.346, 2.22], [7.386, 0.893, 10.574], [5.496, 10.356, 4.185], [8.188, 0.091, 2.516], [9.065, 6.922, 8.49], [8.545, 4.846, 4.482], [5.594, 8.034, 5.6], [4.894, 5.542, 6.824], [10.118, 2.564, 10.169], [2.877, 8.713, 9.432], [6.212, 7.459, 8.086], [3.224, 3.455, 6.702], [5.672, 3.097, 7.633], [3.003, 9.647, 4.166]], "Sc": [[7.065, 1.435, 3.63], [2.965, 1.379, 1.207], [4.184, 9.443, 0.054], [10.249, 0.44, 2.858], [4.632, 3.613, 2.921], [6.031, 2.318, 0.23]], "Si": [[0.08, 1.033, 10.152], [6.377, 8.996, 4.565], [8.033, 4.872, 0.871], [6.891, 2.729, 6.579], [5.061, 7.173, 6.915], [2.314, 9.044, 2.81], [4.412, 4.153, 7.555], [0.069, 4.095, 10.16], [4.055, 6.636, 1.886], [9.169, 3.74, 3.485], [8.142, 10.451, 0.906], [0.538, 0.144, 7.381], [3.937, 0.366, 4.305], [8.306, 10.416, 6.537], [3.207, 4.458, 10.549], [7.807, 7.546, 7.643], [2.483, 2.122, 6.171], [10.44, 6.13, 7.969], [2.277, 8.235, 8.032], [8.602, 5.225, 6.022], [6.817, 7.768, 1.661], [1.419, 3.099, 3.448]]}}, "run_times": ["a learned potential's quench at 7 K/ps in LAMMPS, 4 melts to a run, 4 runs (400 to 402 atoms): 5,118 to 5,184 s each on 4 vCPUs (AMD EPYC).", "a learned potential's quench of 6 small cells in LAMMPS (81 atoms): 230 s on 4 vCPUs (AMD EPYC).", "r²SCAN relaxation, 6 runs (81 atoms): 18 to 52 s each on 16 vCPUs (AMD EPYC).", "r²SCAN single point, 6 runs (81 atoms): 7 to 10 s each on 16 vCPUs (AMD EPYC, Intel Xeon).", "HSE06 single point, 6 runs (81 atoms): 16 to 27 s each on 16 vCPUs (AMD EPYC, Intel Xeon)."]}